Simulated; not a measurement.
{"title": "O dissolved in ordered TiAlN₂, between its sites and at its vacancies", "series": ["Light impurities in ordered TiAlN₂, at Al vacancies", "Light impurities in ordered TiAlN₂, at N vacancies", "Light impurities in ordered TiAlN₂, at Ti vacancies", "Light impurities in ordered TiAlN₂, between the sites", "O in conducting nitrides, at vacancies", "O in conducting nitrides, between the sites"], "method": "Plane-wave PAW DFT in VASP 6.6.1, in a neutral periodic cell of the ideal crystal, of fixed size, with no spin–orbit coupling. The supercells have no spin, though PBEsol tested the guest's main structures for a moment. The learned potentials PET-OMat-S 1.0 and PET-MAD-S 1.6 proposed structures and shaped the optimiser's steps, and give none of the values. r²SCAN relaxed them with quicker settings: a coarse 2×2×2 k-mesh, a smearing of 0.2 eV, a cutoff of 400 eV, and softer PAW datasets, some with fewer semicore shells. Those also gave the guest's force constants, by central differences with the host held still. Its final energies are single points at 500 eV, with the recommended or harder datasets, on a 5×5×5 mesh in the coarse mesh's density (Harris's energy), extrapolated from a smearing of 0.1 eV to none. For those each structure was given any symmetry that it had within 0.1 Å, and stretched to those datasets' lattice, which was relaxed at 800 eV. r²SCAN+rVV10, PBEsol and RPBE gave single points at those structures on the coarse mesh, stretched to each one's own lattice (for r²SCAN+rVV10 only to first order, by the pressure), and take r²SCAN's correction for the mesh and its force constants. Each relaxed its own gases and elements.", "search": "Each potential relaxed the guest from starts all over the crystal and within 2.8 Å of each vacancy, and shook the lowest forms. Forms with a neighbour of another element in the vacancy, and the guest at that neighbour's site, were also sought. r²SCAN screened the unlike low ones by single points, and relaxed the likeliest. A lower form can be missed, and the guest meets no other defect or guest. Twenty random cases were searched again, harder and from another seed but with the same potentials. They gave no lower interstitial, and one trap that was 0.04 eV lower. ", "definitions": "A solution energy is that of putting one guest atom in the crystal, in the lowest form found, and is positive where that costs energy. It's static unless it has the zero-point energies, of the guest and the gas alone. At a vacancy the guest may take the empty site or lie beside it, and the removed atom joins its own pure element (face-centred cubic Al; N₂ gas; hexagonal close-packed Ti), so those energies are lower in a crystal that is poor in that element, and the sites are not for one equilibrium. A binding energy is that gained when an interstitial guest meets a vacancy that is already there. A solubility is the guests per host atom in equilibrium with 1 bar of each named gas, for an ideal gas and guests that don't meet. Above about −2 it only says how far the guest's activity must fall for the solution to be dilute, and any compound that the guest forms with the host would cap it. Values at a temperature count the guest's own harmonic vibrations and its equivalent places, but not the host's vibrations, expansion, melting or changes of phase, which can be worth a decade or two. A relaxation volume is the defect's swelling of the crystal at a fixed shape: the rise in the cell's pressure times its volume, over the bulk modulus for an even scaling of the perfect crystal. A free crystal's can differ much where the crystal is anisotropic or its atoms shift under pressure, and a small one even in sign. The strain energy is roughly what the even swelling would release, and hasn't been taken off.", "known_errors": "We found no sound measurement for this sort of guest and host, so these values are unchecked. In tests, a still finer mesh moved solution and binding energies by up to 0.07 eV (6%) in eight cases, harder datasets at 600 eV by up to 0.04 eV (1%) in six, and a self-consistent density moved five solution energies by up to 0.03 eV (1%). Seventeen metals' vacancies were within 3% of a second program's. The fine mesh's own correction can be 0.6 eV (20 to 60%), so the other methods, which borrow it, aren't wholly independent. The cell's size wasn't tested. Relaxation volumes come from the coarse mesh, and were up to 12% off for five interstitials, and probably about 20% for copper's vacancy, though one doubtful test gave 50%.", "host": {"name": "ordered TiAlN₂", "structure": "rock salt with its two metals in the γ-LiFeO₂ order, as a model of the random alloy", "space_group": "I4_1/amd (141)", "r²SCAN lattice constants, Å": [4.155, 4.155, 8.318], "r²SCAN bulk modulus, under a uniform stretch with no relaxation, GPa": 278, "supercell": "128 sites, about 12 Å or more from their images", "formation energy, eV per atom": {"r²SCAN": -1.56, "r²SCAN+rVV10": -1.63, "PBEsol": -1.52, "RPBE": -1.14}, "r²SCAN mean Bader charges, e": {"Ti": 1.82, "Al": 2.46, "N": -2.14}}, "forms": {"as an interstitial": {"solution energy, eV": {"from O₂ gas": {"static": {"r²SCAN": 0.53, "r²SCAN+rVV10": 0.47, "PBEsol": 0.54, "RPBE": 0.79}, "with zero-point energies": {"r²SCAN": 0.57, "r²SCAN+rVV10": 0.5, "PBEsol": 0.58, "RPBE": 0.83}}, "from H₂O, leaving H₂": {"static": {"r²SCAN": 3.02, "r²SCAN+rVV10": 2.95, "PBEsol": 3.18, "RPBE": 3.16}, "with zero-point energies": {"r²SCAN": 2.8, "r²SCAN+rVV10": 2.74, "PBEsol": 2.97, "RPBE": 2.95}}}, "agreement": "r²SCAN, r²SCAN+rVV10, PBEsol and RPBE put the static solution energy from O₂ gas from 0.47 to 0.79 eV, a spread of 60% of r²SCAN's value.", "log₁₀ of the solubility in this form": {"under O₂": {"100 °C": {"r²SCAN": -12.2, "r²SCAN+rVV10": -11.3, "PBEsol": -12.3, "RPBE": -15.8}, "400 °C": {"r²SCAN": -8.9, "r²SCAN+rVV10": -8.4, "PBEsol": -9.0, "RPBE": -10.9}, "800 °C": {"r²SCAN": -7.3, "r²SCAN+rVV10": -7.0, "PBEsol": -7.3, "RPBE": -8.5}}, "under H₂O and H₂": {"100 °C": {"r²SCAN": -40.5, "r²SCAN+rVV10": -39.6, "PBEsol": -42.7, "RPBE": -42.5}, "400 °C": {"r²SCAN": -23.4, "r²SCAN+rVV10": -22.9, "PBEsol": -24.6, "RPBE": -24.5}, "800 °C": {"r²SCAN": -15.3, "r²SCAN+rVV10": -15.0, "PBEsol": -16.1, "RPBE": -16.0}}}, "r²SCAN's lowest form": {"form": "The guest is on a site of N, 0.32 Å from its centre. Site with no atom of its own within 0.7 Å: N (3.1 Å from the guest). An atom of N (2.3 Å from the guest) lies off the sites, or shares one. An atom of N (3.7 Å from the guest) lies off the sites, or shares one.", "guest's nearest atoms' distances, Å": {"Al": [1.87, 2.07], "Ti": [2.15, 2.15, 2.19], "N": [2.33]}, "guest's Bader charge, e": -1.56, "guest's Bader volume, Å³": 10.7, "quanta of the guest's vibrations, meV": [52, 55, 69], "relaxation volume, Å³": 10.4, "strain energy of the fixed cell, eV": 0.08, "atoms around the guest (x y z from it, Å)": "Al 0.00 1.87 0.04; Al 0.00 -0.11 -2.06; Ti -2.13 -0.30 0.03; Ti 2.13 -0.30 0.03; Ti 0.00 -0.28 2.17; N 0.00 -1.84 -1.43; Al 0.00 -2.58 0.23; N 0.00 1.81 -1.95; N 0.00 1.78 2.01; N 2.10 1.78 0.13; N -2.10 1.78 0.13; N 2.10 -0.27 -2.15; N -2.10 -0.27 -2.15; N -2.07 -0.31 2.21; N 2.07 -0.31 2.21; N 0.00 -2.39 2.06; N -2.09 -2.39 0.17; N 2.09 -2.39 0.17; Ti 2.12 1.78 -2.05; Ti -2.12 1.78 -2.05; Al -2.10 1.77 2.10; Al 2.10 1.77 2.10"}}, "at the Al vacancy": {"lone vacancy's formation energy, eV": {"r²SCAN": 0.95, "r²SCAN+rVV10": 1.09, "PBEsol": 1.53, "RPBE": 0.77}, "solution energy, with the making of the vacancy, eV": {"from O₂ gas": {"static": {"r²SCAN": 1.65, "r²SCAN+rVV10": 1.68, "PBEsol": 2.18, "RPBE": 1.79}, "with zero-point energies": {"r²SCAN": 1.69, "r²SCAN+rVV10": 1.73, "PBEsol": 2.22, "RPBE": 1.84}}, "from H₂O, leaving H₂": {"static": {"r²SCAN": 4.13, "r²SCAN+rVV10": 4.17, "PBEsol": 4.81, "RPBE": 4.16}, "with zero-point energies": {"r²SCAN": 3.92, "r²SCAN+rVV10": 3.96, "PBEsol": 4.61, "RPBE": 3.96}}}, "binding energy, eV": {"static": {"r²SCAN": -0.16, "r²SCAN+rVV10": -0.13, "PBEsol": -0.11, "RPBE": -0.23}, "with zero-point energies": {"r²SCAN": -0.17, "r²SCAN+rVV10": -0.13, "PBEsol": -0.11, "RPBE": -0.23}}, "agreement": "r²SCAN, r²SCAN+rVV10, PBEsol and RPBE put the static binding energy from -0.23 to -0.11 eV, a spread of 75% of r²SCAN's value.", "note": "The guest is hardly bound, or repelled, at the places tried near that vacancy, and one further off may bind it more.", "the lone vacancy, in r²SCAN": "Its lowest form found isn't the plain one. Site with no atom of its own within 0.7 Å: Ti (2.9 Å from the emptied site). An atom of Ti (0.0 Å from the emptied site) stands on a site of Al.", "in r²SCAN": {"form": "The guest is on a site of N, 0.36 Å from its centre. Sites with no atom of their own within 0.7 Å: Al (2.4 Å from the guest), N (3.1 Å from the guest). An atom of N (2.3 Å from the guest) lies off the sites, or shares one. An atom of N (3.7 Å from the guest) lies off the sites, or shares one.", "guest's nearest atoms' distances, Å": {"Al": [1.83, 2.04], "Ti": [2.14, 2.14, 2.16], "N": [2.34]}, "guest's Bader charge, e": -1.53, "guest's Bader volume, Å³": 10.7, "quanta of the guest's vibrations, meV": [54, 55, 74], "relaxation volume, Å³": 6.4, "strain energy of the fixed cell, eV": 0.03, "atoms around the guest (x y z from it, Å)": "Al 0.00 -1.83 -0.04; Al 0.00 0.17 2.03; Ti -2.11 0.40 -0.03; Ti 2.11 0.40 -0.03; Ti 0.00 0.37 -2.13; N 0.00 1.90 1.37; N 0.00 -1.78 1.96; N 0.00 -1.74 -2.02; N -2.10 -1.74 -0.12; N 2.10 -1.74 -0.12; N -2.09 0.31 2.14; N 2.09 0.31 2.14; N 2.07 0.35 -2.20; N -2.07 0.35 -2.20; N 0.00 2.42 -2.11; N 2.26 2.43 -0.15; N -2.26 2.43 -0.15; Ti -2.12 -1.75 2.05; Ti 2.12 -1.75 2.05; Al -2.09 -1.73 -2.10; Al 2.09 -1.73 -2.10"}}, "at the N vacancy": {"lone vacancy's formation energy, eV": {"r²SCAN": 4.16, "r²SCAN+rVV10": 4.33, "PBEsol": 3.82, "RPBE": 3.12}, "solution energy, with the making of the vacancy, eV": {"from O₂ gas": {"static": {"r²SCAN": -1.72, "r²SCAN+rVV10": -1.7, "PBEsol": -1.69, "RPBE": -1.76}, "with zero-point energies": {"r²SCAN": -1.7, "r²SCAN+rVV10": -1.67, "PBEsol": -1.66, "RPBE": -1.73}}, "from H₂O, leaving H₂": {"static": {"r²SCAN": 0.76, "r²SCAN+rVV10": 0.79, "PBEsol": 0.95, "RPBE": 0.6}, "with zero-point energies": {"r²SCAN": 0.54, "r²SCAN+rVV10": 0.56, "PBEsol": 0.73, "RPBE": 0.39}}}, "binding energy, eV": {"static": {"r²SCAN": 6.41, "r²SCAN+rVV10": 6.49, "PBEsol": 6.04, "RPBE": 5.67}, "with zero-point energies": {"r²SCAN": 6.42, "r²SCAN+rVV10": 6.5, "PBEsol": 6.06, "RPBE": 5.68}}, "agreement": "r²SCAN, r²SCAN+rVV10, PBEsol and RPBE put the static binding energy from 5.67 to 6.49 eV, a spread of 13% of r²SCAN's value.", "log₁₀ of the vacancies per host atom that would trap half of the guests": {"100 °C": {"r²SCAN": -86.8, "r²SCAN+rVV10": -87.9, "PBEsol": -81.9, "RPBE": -76.8}, "400 °C": {"r²SCAN": -48.2, "r²SCAN+rVV10": -48.8, "PBEsol": -45.4, "RPBE": -42.7}, "800 °C": {"r²SCAN": -30.3, "r²SCAN+rVV10": -30.7, "PBEsol": -28.6, "RPBE": -26.8}}, "in r²SCAN": {"form": "The guest is on a site of N, 0.04 Å from its centre.", "guest's nearest atoms' distances, Å": {"Al": [1.97, 2.16, 2.16], "Ti": [2.16, 2.16, 2.29]}, "guest's Bader charge, e": -1.62, "guest's Bader volume, Å³": 11.3, "quanta of the guest's vibrations, meV": [40, 55, 59], "relaxation volume, Å³": 0.5, "strain energy of the fixed cell, eV": 0.0, "atoms around the guest (x y z from it, Å)": "Al 0.00 0.00 1.97; Ti -2.15 0.00 -0.15; Ti 2.15 0.00 -0.15; Al 0.00 2.16 -0.15; Al 0.00 -2.16 -0.15; Ti 0.00 0.00 -2.29; N 0.00 2.06 1.81; N 0.00 -2.06 1.81; N -2.06 0.00 2.03; N 2.06 0.00 2.03; N 2.06 2.07 -0.25; N -2.06 -2.07 -0.25; N 2.06 -2.07 -0.25; N -2.06 2.07 -0.25; N 0.00 -2.07 -2.11; N 0.00 2.07 -2.11; N 2.07 0.00 -2.33; N -2.07 0.00 -2.33"}}, "at the Ti vacancy": {"lone vacancy's formation energy, eV": {"r²SCAN": 2.19, "r²SCAN+rVV10": 2.36, "PBEsol": 2.95, "RPBE": 2.07}, "solution energy, with the making of the vacancy, eV": {"from O₂ gas": {"static": {"r²SCAN": 2.79, "r²SCAN+rVV10": 2.84, "PBEsol": 3.46, "RPBE": 3.0}, "with zero-point energies": {"r²SCAN": 2.84, "r²SCAN+rVV10": 2.89, "PBEsol": 3.51, "RPBE": 3.05}}, "from H₂O, leaving H₂": {"static": {"r²SCAN": 5.28, "r²SCAN+rVV10": 5.33, "PBEsol": 6.09, "RPBE": 5.36}, "with zero-point energies": {"r²SCAN": 5.07, "r²SCAN+rVV10": 5.13, "PBEsol": 5.9, "RPBE": 5.17}}}, "binding energy, eV": {"static": {"r²SCAN": -0.07, "r²SCAN+rVV10": -0.02, "PBEsol": 0.04, "RPBE": -0.13}, "with zero-point energies": {"r²SCAN": -0.08, "r²SCAN+rVV10": -0.04, "PBEsol": 0.02, "RPBE": -0.15}}, "agreement": "r²SCAN, r²SCAN+rVV10, PBEsol and RPBE put the static binding energy from -0.13 to 0.04 eV, a spread of 243% of r²SCAN's value, and differ on its sign.", "note": "The guest is hardly bound, or repelled, at the places tried near that vacancy, and one further off may bind it more.", "the lone vacancy, in r²SCAN": "Its lowest form found isn't the plain one. Site with no atom of its own within 0.7 Å: Al (2.9 Å from the emptied site). An atom of Al (0.1 Å from the emptied site) stands on a site of Ti.", "in r²SCAN": {"form": "The guest lies 0.89 Å from the nearest site, which is one of N. Sites with no atom of their own within 0.7 Å: N (0.9 Å from the guest), Al (1.5 Å from the guest). An atom of Al (1.8 Å from the guest) stands on a site of Ti. An atom of N (1.4 Å from the guest) lies off the sites, or shares one.", "guest's nearest atoms' distances, Å": {"N": [1.42], "Al": [1.84]}, "guest's Bader charge, e": -0.94, "guest's Bader volume, Å³": 9.3, "quanta of the guest's vibrations, meV": [42, 61, 99], "relaxation volume, Å³": 3.3, "strain energy of the fixed cell, eV": 0.01, "atoms around the guest (x y z from it, Å)": "N 1.03 0.00 0.97; Al 0.58 0.00 -1.74; Ti 0.56 2.01 0.58; Ti 0.56 -2.01 0.58; N -1.49 0.00 -1.74; N 0.61 -2.02 -1.67; N 0.61 2.02 -1.67; N -1.46 -2.23 0.44; N -1.46 2.23 0.44; Al 0.54 0.00 2.76; Al 2.83 0.00 0.52; Al -1.43 -2.00 -1.52; Al -1.43 2.00 -1.52; N 2.61 0.00 -1.47; N -1.43 0.00 2.67; N 2.72 2.10 0.44; N 2.72 -2.10 0.44"}}}, "run_times": ["a perfect crystal, relaxed in r²SCAN in VASP, 4 runs (1 to 8 atoms): 50 to 2,509 s each on 32 vCPUs (AMD EPYC).", "a perfect crystal, relaxed in PBEsol in VASP, 3 runs (1 to 8 atoms): 27 to 818 s each on 32 vCPUs (AMD EPYC).", "a perfect crystal, relaxed in RPBE in VASP, 3 runs (1 to 8 atoms): 27 to 925 s each on 32 vCPUs (AMD EPYC).", "a perfect crystal, relaxed in r²SCAN+rVV10 in VASP, 3 runs (1 to 8 atoms): 52 to 1,733 s each on 32 vCPUs (AMD EPYC).", "a reference gas, relaxed in r²SCAN in VASP, with its vibrations, 4 runs (2 to 3 atoms): 197 to 478 s each on 16 vCPUs (AMD EPYC).", "a reference gas, relaxed in PBEsol in VASP, with its vibrations, 4 runs (2 to 3 atoms): 131 to 297 s each on 16 vCPUs (AMD EPYC, Intel Xeon).", "a reference gas, relaxed in RPBE in VASP, with its vibrations, 4 runs (2 to 3 atoms): 90 to 297 s each on 16 vCPUs (AMD EPYC, Intel Xeon).", "a reference gas, relaxed in r²SCAN+rVV10 in VASP, with its vibrations, 4 runs (2 to 3 atoms): 550 to 1,448 s each on 16 vCPUs (AMD EPYC).", "single points in r²SCAN and r²SCAN+rVV10 in VASP, with Bader charges by critic2, and r²SCAN's levels on the fine mesh, 10 runs (127 to 129 atoms): 3,148 to 7,533 s each on 32 vCPUs (AMD EPYC, Intel Xeon).", "a PBEsol single point in VASP, on the coarse mesh, 10 runs (127 to 129 atoms): 578 to 1,342 s each on 16 vCPUs (AMD EPYC, Intel Xeon).", "a RPBE single point in VASP, on the coarse mesh, 10 runs (127 to 129 atoms): 612 to 1,480 s each on 16 vCPUs (AMD EPYC, Intel Xeon).", "a search for forms and paths with the learned potential PET-OMat-S 1.0, which only proposes structures (129 atoms): 1,567 s on 8 vCPUs (AMD EPYC).", "a search for forms and paths with the learned potential PET-MAD-S 1.6, which only proposes structures (129 atoms): 3,616 s on 8 vCPUs (AMD EPYC).", "the choice of the next runs, with any further paths from the learned potential PET-OMat-S 1.0, 6 runs: 3 to 6 s each on 4 vCPUs (AMD EPYC, Intel Xeon).", "a r²SCAN single point in VASP, to screen a proposed structure, 86 runs (127 to 129 atoms): 494 to 1,498 s each on 16 vCPUs (AMD EPYC, Intel Xeon).", "a r²SCAN relaxation in VASP, with the guest's force constants, 6 runs (128 to 129 atoms): 1,535 to 2,613 s each on 32 vCPUs (AMD EPYC).", "a r²SCAN search for a saddle in VASP, with the guest's force constants and a descent to its ends, 2 runs (129 atoms): 5,120 to 6,643 s each on 32 vCPUs (AMD EPYC).", "PBEsol single points in VASP, with and without spin, 5 runs (128 to 129 atoms): 1,480 to 2,221 s each on 16 vCPUs (AMD EPYC, Intel Xeon).", "a search for single sites' forms with the learned potential PET-MAD-S 1.6, which only proposes structures, 3 runs (127 atoms): 409 to 637 s each on 4 vCPUs (AMD EPYC, Intel Xeon).", "a search for single sites' forms with the learned potential PET-OMat-S 1.0, which only proposes structures, 6 runs (127 atoms): 45 to 421 s each on 4 vCPUs (AMD EPYC, Intel Xeon).", "a r²SCAN relaxation in VASP, 4 runs (127 atoms): 893 to 1,610 s each on 32 vCPUs (AMD EPYC, Intel Xeon).", "a search for the guest's forms at a vacancy with the learned potential PET-OMat-S 1.0, which only proposes structures, 6 runs (128 atoms): 126 to 461 s each on 8 vCPUs (AMD EPYC).", "a search for the guest's forms at a vacancy with the learned potential PET-MAD-S 1.6, which only proposes structures, 3 runs (128 atoms): 204 to 411 s each on 8 vCPUs (AMD EPYC)."]}